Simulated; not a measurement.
{"series": "Thermal ALD from NiCp2 and SiCl4 and then H2", "what_changes": "the film or its face", "about": "These values are gathered from the members' own records, and the series may have further members that aren't given here. A pair of members is compared in the methods that have both. The methods disagree on it if two put it in opposite orders, each by more than any stated margin, and it's otherwise too close to tell if one is within that margin. Signs are counted likewise. A percentage is null where the mean size is within the margin. Agreement between methods doesn't show that they're right.", "quantities": [{"quantity": "the lowest temperature at which the precursor by itself goes on depositing its metal, or a carbide, nitride, oxide or phosphide of it, in K", "methods_and_checks": ["Our own mean-field simulations of thermal ALD on one face of the film, every 25 °C from 50 to 650 °C, with rate constants from plane-wave DFT: rev-vdW-DF2's structures and vibrations, and each functional's single points. Doses are 10 Pa of the precursor for 2 s and 100 Pa of each co-reactant for 10 s. optB88-vdW is close kin to rev-vdW-DF2, and RPBE has no dispersion, which can give a molecule a false barrier to landing. The model has only the film's own surface and buries free carbon only where a quantity says so, so it can miss the decomposition that ends a real window. It assumes that by-products never return, so that an uphill cycle can run, that a dose of Si or B limits itself, and that just one layer of a compound film can react in a cycle, and mixes freely. It also assumes that H and a co-reactant's own species don't crowd the precursor's, though in DFT's layers they do. Many windows rest on that, so a note gives rev-vdW-DF2's value with shared crowding where it differs. Each cycle has its own list of steps, whose choice can change a carbon-bearing precursor's growth hundreds of times, and decide whether there is any. A full layer can jam, since a step's products need their whole size in it, which can give a false lack of growth. Growth can be very sensitive to those sizes: making one residue 7% smaller cut one cycle's a hundredfold, and giving fragments that differ only in H their own sizes, in place of one, moved some onsets by over 200 K, in several functionals alike. Growth counts as the film's where it's near its composition, the precursor doesn't go on depositing with its residues, and no one foreign solid stays favoured, with over one atom a nm² of its foreign elements on the face, through all the doses (in unlimited growth, the precursor's) of the last cycle, or of most of the last ones where they swing. One usually is after some dose, so a real film may be impure. Growth doesn't count as self-limited where a longer dose of the precursor, or of a co-reactant with Al or Zn, was found to raise the deposit steeply, to several layers. All four functionals put every checked deposition from a halide, a carbonyl or RuO4 too far uphill, by about half of its enthalpy's mean size, so a lack of growth, or etching, may be false even where they agree. This model missed our pass mark against published processes (70% of each outcome right, and temperatures within 50 K, better than guessing their median and 75% in order). So did an earlier version, whose cases guided its changes. It ran at its own doses, on flat faces, and is fitted to no case, but wasn't built blind to any. Growth counted, self-limited or not, at any temperature that the paper tried, unless one foreign solid stayed favoured. The figures are rev-vdW-DF2's. Its new cases are too few for a pass. Of 6 processes that grew the metal, it grew it in 3, but all of those are just old cases with one more dose. In 6 that grew an oxide or a nitride, it grew no metal, but nothing else either. For 7 precursors, its temperatures of decomposition were a mean 219 K from the published ones (42% of the absolute temperature; +162 K with its sign), or 120 K (23%; +40 K) if their carbon can become graphite, against 85 K for guessing their median. Many of the published ones are only upper bounds, and one is disputed. On the old cases, which are no test of the changes, it grew the metal in 19 of the 24 that did (RPBE in 4, and rev-vdW-DF2 in 2 if every adsorbate crowds every other), and wrongly in 3 of the 11 that didn't. It was off by 78 K (16%; +58 K) in 18 lowest reported temperatures of growth, against 47 K for guessing, and by 267 K (50%; +255 K) in 8 of decomposition, or 126 K (24%; +37 K) with graphite, against 86 K. Temperatures outside 50 to 650 °C count as those ends, and without graphite 9 of the 15 precursors didn't decompose below 650 °C. Most of the processes that grew the metal burn the ligands of Ru, Rh or Ir, and none confirms the model's growth from a chloride, or of a silicide or an aluminide. The model also missed our pass mark on published processes for Co, Cu, Ni, Pt, W and four nitrides, with no silicide or aluminide among them. They were listed beforehand, but the model was then changed after runs on closely related cycles, and a few weren't calculated. In rev-vdW-DF2 it grew the metal in 13 of 15 that did (7 if every adsorbate crowds every other, and 4 in RPBE), though two of those were only a Cu precursor's own decomposition. The count stayed at 13 until more of nitrogen's steps were added, which made it 14, but that came after these results had been seen, so the gain is no test. It grew the metal in just 2 of 12 more that had been set aside as poorer tests. It grew a conducting nitride in 2 of 10 that did, and only from 450 °C. Of 28 that gave an oxide, another nitride or nothing, it wrongly grew the conductor in 11 (4 with that crowding), and nothing in 14. With O₂ or O₃ as the only co-reactant, all 12 processes of Co, Cu, Ni and W really gave oxides, but it gave the metal in 7. It was off by a mean 122 K (23% of the absolute temperature; +89 K with its sign) in 11 lowest reported temperatures of growth, most of all on the nitrides, against 79 K for guessing their median. In 11 temperatures of decomposition, many only bounds and none on Cu or Ni, it was off by 264 K (51%; +264 K), or 135 K (26%; +84 K) with graphite, against 66 K. Those figures count as 650 °C the 2 that didn't grow below that, and the 7 that didn't decompose (1 with graphite)."], "members": [{"member": "NiSi(010)", "note": "No temperature can be given in r²SCAN+rVV10 and RPBE. With shared crowding, 698 K. Any metal from the precursor by itself grows at this compound face's rates, though it would soon cover the face, so such growth may be false. The precursor's carbon has no sink in the model's main runs, so any that stays shuts the face, and limits the growth by assumption. A lack of deposition by the precursor alone, or a window's upper end, is therefore no sign that it's stable. In the other limit, if its carbon can also become graphite with no barrier, which may be too easy, the precursor alone first goes on depositing at 375 °C in rev-vdW-DF2. Only bare C atoms and chains become graphite, so any other fragments can jam the face, and delay that by over 100 K. Near or below the simulated amounts of Ni*, DFT's layers rebuild the face or react, so their saturation is unsure, and a real face may go on reacting.", "rev-vdW-DF2": 723.0, "optB88-vdW": 723.0}, {"member": "NiSi(111)", "note": "No temperature can be given in rev-vdW-DF2, r²SCAN+rVV10, optB88-vdW and RPBE. With shared crowding, 898 K. The precursor's carbon has no sink in the model's main runs, so any that stays shuts the face, and limits the growth by assumption. A lack of deposition by the precursor alone, or a window's upper end, is therefore no sign that it's stable. In the other limit, if its carbon can also become graphite with no barrier, which may be too easy, the precursor alone first goes on depositing at 525 °C in rev-vdW-DF2. Only bare C atoms and chains become graphite, so any other fragments can jam the face, and delay that by over 100 K."}, {"member": "NiSi₂(111)", "note": "No temperature can be given in r²SCAN+rVV10 and RPBE. Any metal from the precursor by itself grows at this compound face's rates, though it would soon cover the face, so such growth may be false. The precursor's carbon has no sink in the model's main runs, so any that stays shuts the face, and limits the growth by assumption. A lack of deposition by the precursor alone, or a window's upper end, is therefore no sign that it's stable. In the other limit, if its carbon can also become graphite with no barrier, which may be too easy, the precursor alone first goes on depositing at 625 °C in rev-vdW-DF2. Only bare C atoms and chains become graphite, so any other fragments can jam the face, and delay that by over 100 K. Near or below the simulated amounts of Ni*, DFT's layers rebuild the face or react, so their saturation is unsure, and a real face may go on reacting.", "rev-vdW-DF2": 923.0, "optB88-vdW": 898.0}, {"member": "δ-Ni₂Si(100)", "note": "No temperature can be given in rev-vdW-DF2, r²SCAN+rVV10, optB88-vdW and RPBE. With shared crowding, 798 K. The precursor's carbon has no sink in the model's main runs, so any that stays shuts the face, and limits the growth by assumption. A lack of deposition by the precursor alone, or a window's upper end, is therefore no sign that it's stable. In the other limit, if its carbon can also become graphite with no barrier, which may be too easy, the precursor alone first goes on depositing at 450 °C in rev-vdW-DF2. Only bare C atoms and chains become graphite, so any other fragments can jam the face, and delay that by over 100 K."}], "agreement": {"margin": 25.0, "optB88-vdW against rev-vdW-DF2": {"on_each_member's_sign": {"agree": 2, "disagree": 0}, "on_each_pair's_order": {"agree": 1, "disagree": 0}, "mean_difference": -12.5, "mean_absolute_difference_as_percent_of_the_mean_size": 1.5, "mean_absolute_difference_in_changes_between_members_as_percent_of_their_mean_size": 12.5}}}, {"quantity": "the lowest temperature at which one dose of the precursor by itself leaves a C atom a nm² in broken ligands, in K", "methods_and_checks": ["Our own mean-field simulations of thermal ALD on one face of the film, every 25 °C from 50 to 650 °C, with rate constants from plane-wave DFT: rev-vdW-DF2's structures and vibrations, and each functional's single points. Doses are 10 Pa of the precursor for 2 s and 100 Pa of each co-reactant for 10 s. optB88-vdW is close kin to rev-vdW-DF2, and RPBE has no dispersion, which can give a molecule a false barrier to landing. The model has only the film's own surface and buries free carbon only where a quantity says so, so it can miss the decomposition that ends a real window. It assumes that by-products never return, so that an uphill cycle can run, that a dose of Si or B limits itself, and that just one layer of a compound film can react in a cycle, and mixes freely. It also assumes that H and a co-reactant's own species don't crowd the precursor's, though in DFT's layers they do. Many windows rest on that, so a note gives rev-vdW-DF2's value with shared crowding where it differs. Each cycle has its own list of steps, whose choice can change a carbon-bearing precursor's growth hundreds of times, and decide whether there is any. A full layer can jam, since a step's products need their whole size in it, which can give a false lack of growth. Growth can be very sensitive to those sizes: making one residue 7% smaller cut one cycle's a hundredfold, and giving fragments that differ only in H their own sizes, in place of one, moved some onsets by over 200 K, in several functionals alike. Growth counts as the film's where it's near its composition, the precursor doesn't go on depositing with its residues, and no one foreign solid stays favoured, with over one atom a nm² of its foreign elements on the face, through all the doses (in unlimited growth, the precursor's) of the last cycle, or of most of the last ones where they swing. One usually is after some dose, so a real film may be impure. Growth doesn't count as self-limited where a longer dose of the precursor, or of a co-reactant with Al or Zn, was found to raise the deposit steeply, to several layers. All four functionals put every checked deposition from a halide, a carbonyl or RuO4 too far uphill, by about half of its enthalpy's mean size, so a lack of growth, or etching, may be false even where they agree. This model missed our pass mark against published processes (70% of each outcome right, and temperatures within 50 K, better than guessing their median and 75% in order). So did an earlier version, whose cases guided its changes. It ran at its own doses, on flat faces, and is fitted to no case, but wasn't built blind to any. Growth counted, self-limited or not, at any temperature that the paper tried, unless one foreign solid stayed favoured. The figures are rev-vdW-DF2's. Its new cases are too few for a pass. Of 6 processes that grew the metal, it grew it in 3, but all of those are just old cases with one more dose. In 6 that grew an oxide or a nitride, it grew no metal, but nothing else either. For 7 precursors, its temperatures of decomposition were a mean 219 K from the published ones (42% of the absolute temperature; +162 K with its sign), or 120 K (23%; +40 K) if their carbon can become graphite, against 85 K for guessing their median. Many of the published ones are only upper bounds, and one is disputed. On the old cases, which are no test of the changes, it grew the metal in 19 of the 24 that did (RPBE in 4, and rev-vdW-DF2 in 2 if every adsorbate crowds every other), and wrongly in 3 of the 11 that didn't. It was off by 78 K (16%; +58 K) in 18 lowest reported temperatures of growth, against 47 K for guessing, and by 267 K (50%; +255 K) in 8 of decomposition, or 126 K (24%; +37 K) with graphite, against 86 K. Temperatures outside 50 to 650 °C count as those ends, and without graphite 9 of the 15 precursors didn't decompose below 650 °C. Most of the processes that grew the metal burn the ligands of Ru, Rh or Ir, and none confirms the model's growth from a chloride, or of a silicide or an aluminide. The model also missed our pass mark on published processes for Co, Cu, Ni, Pt, W and four nitrides, with no silicide or aluminide among them. They were listed beforehand, but the model was then changed after runs on closely related cycles, and a few weren't calculated. In rev-vdW-DF2 it grew the metal in 13 of 15 that did (7 if every adsorbate crowds every other, and 4 in RPBE), though two of those were only a Cu precursor's own decomposition. The count stayed at 13 until more of nitrogen's steps were added, which made it 14, but that came after these results had been seen, so the gain is no test. It grew the metal in just 2 of 12 more that had been set aside as poorer tests. It grew a conducting nitride in 2 of 10 that did, and only from 450 °C. Of 28 that gave an oxide, another nitride or nothing, it wrongly grew the conductor in 11 (4 with that crowding), and nothing in 14. With O₂ or O₃ as the only co-reactant, all 12 processes of Co, Cu, Ni and W really gave oxides, but it gave the metal in 7. It was off by a mean 122 K (23% of the absolute temperature; +89 K with its sign) in 11 lowest reported temperatures of growth, most of all on the nitrides, against 79 K for guessing their median. In 11 temperatures of decomposition, many only bounds and none on Cu or Ni, it was off by 264 K (51%; +264 K), or 135 K (26%; +84 K) with graphite, against 66 K. Those figures count as 650 °C the 2 that didn't grow below that, and the 7 that didn't decompose (1 with graphite)."], "members": [{"member": "NiSi(010)", "note": "None up to 923 K in RPBE. Perhaps lower in rev-vdW-DF2, r²SCAN+rVV10 and optB88-vdW. Any metal from the precursor by itself grows at this compound face's rates, though it would soon cover the face, so such growth may be false. The precursor's carbon has no sink in the model's main runs, so any that stays shuts the face, and limits the growth by assumption. A lack of deposition by the precursor alone, or a window's upper end, is therefore no sign that it's stable. In the other limit, if its carbon can also become graphite with no barrier, which may be too easy, the precursor alone first goes on depositing at 375 °C in rev-vdW-DF2. Only bare C atoms and chains become graphite, so any other fragments can jam the face, and delay that by over 100 K. Near or below the simulated amounts of Ni*, DFT's layers rebuild the face or react, so their saturation is unsure, and a real face may go on reacting.", "rev-vdW-DF2": 323.0, "r²SCAN+rVV10": 323.0, "optB88-vdW": 323.0}, {"member": "NiSi(111)", "note": "None up to 923 K in RPBE. Perhaps lower in rev-vdW-DF2, r²SCAN+rVV10 and optB88-vdW. The precursor's carbon has no sink in the model's main runs, so any that stays shuts the face, and limits the growth by assumption. A lack of deposition by the precursor alone, or a window's upper end, is therefore no sign that it's stable. In the other limit, if its carbon can also become graphite with no barrier, which may be too easy, the precursor alone first goes on depositing at 525 °C in rev-vdW-DF2. Only bare C atoms and chains become graphite, so any other fragments can jam the face, and delay that by over 100 K.", "rev-vdW-DF2": 323.0, "r²SCAN+rVV10": 323.0, "optB88-vdW": 323.0}, {"member": "NiSi₂(111)", "note": "None up to 923 K in RPBE. Perhaps lower in rev-vdW-DF2 and optB88-vdW. With shared crowding, 473 K. Any metal from the precursor by itself grows at this compound face's rates, though it would soon cover the face, so such growth may be false. The precursor's carbon has no sink in the model's main runs, so any that stays shuts the face, and limits the growth by assumption. A lack of deposition by the precursor alone, or a window's upper end, is therefore no sign that it's stable. In the other limit, if its carbon can also become graphite with no barrier, which may be too easy, the precursor alone first goes on depositing at 625 °C in rev-vdW-DF2. Only bare C atoms and chains become graphite, so any other fragments can jam the face, and delay that by over 100 K. Near or below the simulated amounts of Ni*, DFT's layers rebuild the face or react, so their saturation is unsure, and a real face may go on reacting.", "rev-vdW-DF2": 323.0, "r²SCAN+rVV10": 348.0, "optB88-vdW": 323.0}, {"member": "δ-Ni₂Si(100)", "note": "None up to 923 K in RPBE. Perhaps lower in rev-vdW-DF2, r²SCAN+rVV10 and optB88-vdW. With shared crowding, 373 K. The precursor's carbon has no sink in the model's main runs, so any that stays shuts the face, and limits the growth by assumption. A lack of deposition by the precursor alone, or a window's upper end, is therefore no sign that it's stable. In the other limit, if its carbon can also become graphite with no barrier, which may be too easy, the precursor alone first goes on depositing at 450 °C in rev-vdW-DF2. Only bare C atoms and chains become graphite, so any other fragments can jam the face, and delay that by over 100 K.", "rev-vdW-DF2": 323.0, "r²SCAN+rVV10": 323.0, "optB88-vdW": 323.0}], "agreement": {"margin": 25.0, "all methods": {"on_each_member's_sign": {"agree": 4, "disagree": 0}, "on_each_pair's_order": {"agree": 0, "disagree": 0, "too_close_to_tell": 6}}, "r²SCAN+rVV10 against rev-vdW-DF2": {"on_each_member's_sign": {"agree": 4, "disagree": 0}, "on_each_pair's_order": {"agree": 0, "disagree": 0, "too_close_to_tell": 6}, "mean_difference": 6.25, "mean_absolute_difference_as_percent_of_the_mean_size": 1.9, "mean_absolute_difference_in_changes_between_members_as_percent_of_their_mean_size": null}, "optB88-vdW against rev-vdW-DF2": {"on_each_member's_sign": {"agree": 4, "disagree": 0}, "on_each_pair's_order": {"agree": 0, "disagree": 0, "too_close_to_tell": 6}, "mean_difference": 0.0, "mean_absolute_difference_as_percent_of_the_mean_size": 0.0, "mean_absolute_difference_in_changes_between_members_as_percent_of_their_mean_size": null}}}, {"quantity": "the lowest temperature at which the precursor by itself goes on depositing if its carbon can also become graphite with no barrier, in K", "methods_and_checks": ["Our own mean-field simulations of thermal ALD on one face of the film, every 25 °C from 50 to 650 °C, with rate constants from plane-wave DFT: rev-vdW-DF2's structures and vibrations, and each functional's single points. Doses are 10 Pa of the precursor for 2 s and 100 Pa of each co-reactant for 10 s. optB88-vdW is close kin to rev-vdW-DF2, and RPBE has no dispersion, which can give a molecule a false barrier to landing. The model has only the film's own surface and buries free carbon only where a quantity says so, so it can miss the decomposition that ends a real window. It assumes that by-products never return, so that an uphill cycle can run, that a dose of Si or B limits itself, and that just one layer of a compound film can react in a cycle, and mixes freely. It also assumes that H and a co-reactant's own species don't crowd the precursor's, though in DFT's layers they do. Many windows rest on that, so a note gives rev-vdW-DF2's value with shared crowding where it differs. Each cycle has its own list of steps, whose choice can change a carbon-bearing precursor's growth hundreds of times, and decide whether there is any. A full layer can jam, since a step's products need their whole size in it, which can give a false lack of growth. Growth can be very sensitive to those sizes: making one residue 7% smaller cut one cycle's a hundredfold, and giving fragments that differ only in H their own sizes, in place of one, moved some onsets by over 200 K, in several functionals alike. Growth counts as the film's where it's near its composition, the precursor doesn't go on depositing with its residues, and no one foreign solid stays favoured, with over one atom a nm² of its foreign elements on the face, through all the doses (in unlimited growth, the precursor's) of the last cycle, or of most of the last ones where they swing. One usually is after some dose, so a real film may be impure. Growth doesn't count as self-limited where a longer dose of the precursor, or of a co-reactant with Al or Zn, was found to raise the deposit steeply, to several layers. All four functionals put every checked deposition from a halide, a carbonyl or RuO4 too far uphill, by about half of its enthalpy's mean size, so a lack of growth, or etching, may be false even where they agree. This model missed our pass mark against published processes (70% of each outcome right, and temperatures within 50 K, better than guessing their median and 75% in order). So did an earlier version, whose cases guided its changes. It ran at its own doses, on flat faces, and is fitted to no case, but wasn't built blind to any. Growth counted, self-limited or not, at any temperature that the paper tried, unless one foreign solid stayed favoured. The figures are rev-vdW-DF2's. Its new cases are too few for a pass. Of 6 processes that grew the metal, it grew it in 3, but all of those are just old cases with one more dose. In 6 that grew an oxide or a nitride, it grew no metal, but nothing else either. For 7 precursors, its temperatures of decomposition were a mean 219 K from the published ones (42% of the absolute temperature; +162 K with its sign), or 120 K (23%; +40 K) if their carbon can become graphite, against 85 K for guessing their median. Many of the published ones are only upper bounds, and one is disputed. On the old cases, which are no test of the changes, it grew the metal in 19 of the 24 that did (RPBE in 4, and rev-vdW-DF2 in 2 if every adsorbate crowds every other), and wrongly in 3 of the 11 that didn't. It was off by 78 K (16%; +58 K) in 18 lowest reported temperatures of growth, against 47 K for guessing, and by 267 K (50%; +255 K) in 8 of decomposition, or 126 K (24%; +37 K) with graphite, against 86 K. Temperatures outside 50 to 650 °C count as those ends, and without graphite 9 of the 15 precursors didn't decompose below 650 °C. Most of the processes that grew the metal burn the ligands of Ru, Rh or Ir, and none confirms the model's growth from a chloride, or of a silicide or an aluminide. The model also missed our pass mark on published processes for Co, Cu, Ni, Pt, W and four nitrides, with no silicide or aluminide among them. They were listed beforehand, but the model was then changed after runs on closely related cycles, and a few weren't calculated. In rev-vdW-DF2 it grew the metal in 13 of 15 that did (7 if every adsorbate crowds every other, and 4 in RPBE), though two of those were only a Cu precursor's own decomposition. The count stayed at 13 until more of nitrogen's steps were added, which made it 14, but that came after these results had been seen, so the gain is no test. It grew the metal in just 2 of 12 more that had been set aside as poorer tests. It grew a conducting nitride in 2 of 10 that did, and only from 450 °C. Of 28 that gave an oxide, another nitride or nothing, it wrongly grew the conductor in 11 (4 with that crowding), and nothing in 14. With O₂ or O₃ as the only co-reactant, all 12 processes of Co, Cu, Ni and W really gave oxides, but it gave the metal in 7. It was off by a mean 122 K (23% of the absolute temperature; +89 K with its sign) in 11 lowest reported temperatures of growth, most of all on the nitrides, against 79 K for guessing their median. In 11 temperatures of decomposition, many only bounds and none on Cu or Ni, it was off by 264 K (51%; +264 K), or 135 K (26%; +84 K) with graphite, against 66 K. Those figures count as 650 °C the 2 that didn't grow below that, and the 7 that didn't decompose (1 with graphite)."], "members": [{"member": "NiSi(010)", "note": "No temperature can be given in RPBE. With shared crowding, 673 K. Any metal from the precursor by itself grows at this compound face's rates, though it would soon cover the face, so such growth may be false. The precursor's carbon has no sink in the model's main runs, so any that stays shuts the face, and limits the growth by assumption. A lack of deposition by the precursor alone, or a window's upper end, is therefore no sign that it's stable. In the other limit, if its carbon can also become graphite with no barrier, which may be too easy, the precursor alone first goes on depositing at 375 °C in rev-vdW-DF2. Only bare C atoms and chains become graphite, so any other fragments can jam the face, and delay that by over 100 K. Near or below the simulated amounts of Ni*, DFT's layers rebuild the face or react, so their saturation is unsure, and a real face may go on reacting.", "rev-vdW-DF2": 648.0, "r²SCAN+rVV10": 673.0, "optB88-vdW": 673.0}, {"member": "NiSi(111)", "note": "No temperature can be given in RPBE. With shared crowding, 823 K. The precursor's carbon has no sink in the model's main runs, so any that stays shuts the face, and limits the growth by assumption. A lack of deposition by the precursor alone, or a window's upper end, is therefore no sign that it's stable. In the other limit, if its carbon can also become graphite with no barrier, which may be too easy, the precursor alone first goes on depositing at 525 °C in rev-vdW-DF2. Only bare C atoms and chains become graphite, so any other fragments can jam the face, and delay that by over 100 K.", "rev-vdW-DF2": 798.0, "r²SCAN+rVV10": 773.0, "optB88-vdW": 773.0}, {"member": "NiSi₂(111)", "note": "No temperature can be given in r²SCAN+rVV10 and RPBE. With shared crowding, none. Any metal from the precursor by itself grows at this compound face's rates, though it would soon cover the face, so such growth may be false. The precursor's carbon has no sink in the model's main runs, so any that stays shuts the face, and limits the growth by assumption. A lack of deposition by the precursor alone, or a window's upper end, is therefore no sign that it's stable. In the other limit, if its carbon can also become graphite with no barrier, which may be too easy, the precursor alone first goes on depositing at 625 °C in rev-vdW-DF2. Only bare C atoms and chains become graphite, so any other fragments can jam the face, and delay that by over 100 K. Near or below the simulated amounts of Ni*, DFT's layers rebuild the face or react, so their saturation is unsure, and a real face may go on reacting.", "rev-vdW-DF2": 898.0, "optB88-vdW": 898.0}, {"member": "δ-Ni₂Si(100)", "note": "No temperature can be given in RPBE. With shared crowding, 748 K. The precursor's carbon has no sink in the model's main runs, so any that stays shuts the face, and limits the growth by assumption. A lack of deposition by the precursor alone, or a window's upper end, is therefore no sign that it's stable. In the other limit, if its carbon can also become graphite with no barrier, which may be too easy, the precursor alone first goes on depositing at 450 °C in rev-vdW-DF2. Only bare C atoms and chains become graphite, so any other fragments can jam the face, and delay that by over 100 K.", "rev-vdW-DF2": 723.0, "r²SCAN+rVV10": 748.0, "optB88-vdW": 723.0}], "agreement": {"margin": 25.0, "all methods": {"on_each_member's_sign": {"agree": 4, "disagree": 0}, "on_each_pair's_order": {"agree": 5, "disagree": 0, "too_close_to_tell": 1}}, "optB88-vdW against rev-vdW-DF2": {"on_each_member's_sign": {"agree": 4, "disagree": 0}, "on_each_pair's_order": {"agree": 6, "disagree": 0}, "mean_difference": 0.0, "mean_absolute_difference_as_percent_of_the_mean_size": 1.6, "mean_absolute_difference_in_changes_between_members_as_percent_of_their_mean_size": 18.2}, "r²SCAN+rVV10 against rev-vdW-DF2": {"on_each_member's_sign": {"agree": 3, "disagree": 0}, "on_each_pair's_order": {"agree": 2, "disagree": 0, "too_close_to_tell": 1}, "mean_difference": 8.33, "mean_absolute_difference_as_percent_of_the_mean_size": 3.5, "mean_absolute_difference_in_changes_between_members_as_percent_of_their_mean_size": 33.3}}}, {"quantity": "the width of the film's window of self-limited growth up to 400 °C, in K (25 for each temperature in it)", "methods_and_checks": ["Our own mean-field simulations of thermal ALD on one face of the film, every 25 °C from 50 to 650 °C, with rate constants from plane-wave DFT: rev-vdW-DF2's structures and vibrations, and each functional's single points. Doses are 10 Pa of the precursor for 2 s and 100 Pa of each co-reactant for 10 s. optB88-vdW is close kin to rev-vdW-DF2, and RPBE has no dispersion, which can give a molecule a false barrier to landing. The model has only the film's own surface and buries free carbon only where a quantity says so, so it can miss the decomposition that ends a real window. It assumes that by-products never return, so that an uphill cycle can run, that a dose of Si or B limits itself, and that just one layer of a compound film can react in a cycle, and mixes freely. It also assumes that H and a co-reactant's own species don't crowd the precursor's, though in DFT's layers they do. Many windows rest on that, so a note gives rev-vdW-DF2's value with shared crowding where it differs. Each cycle has its own list of steps, whose choice can change a carbon-bearing precursor's growth hundreds of times, and decide whether there is any. A full layer can jam, since a step's products need their whole size in it, which can give a false lack of growth. Growth can be very sensitive to those sizes: making one residue 7% smaller cut one cycle's a hundredfold, and giving fragments that differ only in H their own sizes, in place of one, moved some onsets by over 200 K, in several functionals alike. Growth counts as the film's where it's near its composition, the precursor doesn't go on depositing with its residues, and no one foreign solid stays favoured, with over one atom a nm² of its foreign elements on the face, through all the doses (in unlimited growth, the precursor's) of the last cycle, or of most of the last ones where they swing. One usually is after some dose, so a real film may be impure. Growth doesn't count as self-limited where a longer dose of the precursor, or of a co-reactant with Al or Zn, was found to raise the deposit steeply, to several layers. All four functionals put every checked deposition from a halide, a carbonyl or RuO4 too far uphill, by about half of its enthalpy's mean size, so a lack of growth, or etching, may be false even where they agree. This model missed our pass mark against published processes (70% of each outcome right, and temperatures within 50 K, better than guessing their median and 75% in order). So did an earlier version, whose cases guided its changes. It ran at its own doses, on flat faces, and is fitted to no case, but wasn't built blind to any. Growth counted, self-limited or not, at any temperature that the paper tried, unless one foreign solid stayed favoured. The figures are rev-vdW-DF2's. Its new cases are too few for a pass. Of 6 processes that grew the metal, it grew it in 3, but all of those are just old cases with one more dose. In 6 that grew an oxide or a nitride, it grew no metal, but nothing else either. For 7 precursors, its temperatures of decomposition were a mean 219 K from the published ones (42% of the absolute temperature; +162 K with its sign), or 120 K (23%; +40 K) if their carbon can become graphite, against 85 K for guessing their median. Many of the published ones are only upper bounds, and one is disputed. On the old cases, which are no test of the changes, it grew the metal in 19 of the 24 that did (RPBE in 4, and rev-vdW-DF2 in 2 if every adsorbate crowds every other), and wrongly in 3 of the 11 that didn't. It was off by 78 K (16%; +58 K) in 18 lowest reported temperatures of growth, against 47 K for guessing, and by 267 K (50%; +255 K) in 8 of decomposition, or 126 K (24%; +37 K) with graphite, against 86 K. Temperatures outside 50 to 650 °C count as those ends, and without graphite 9 of the 15 precursors didn't decompose below 650 °C. Most of the processes that grew the metal burn the ligands of Ru, Rh or Ir, and none confirms the model's growth from a chloride, or of a silicide or an aluminide. The model also missed our pass mark on published processes for Co, Cu, Ni, Pt, W and four nitrides, with no silicide or aluminide among them. They were listed beforehand, but the model was then changed after runs on closely related cycles, and a few weren't calculated. In rev-vdW-DF2 it grew the metal in 13 of 15 that did (7 if every adsorbate crowds every other, and 4 in RPBE), though two of those were only a Cu precursor's own decomposition. The count stayed at 13 until more of nitrogen's steps were added, which made it 14, but that came after these results had been seen, so the gain is no test. It grew the metal in just 2 of 12 more that had been set aside as poorer tests. It grew a conducting nitride in 2 of 10 that did, and only from 450 °C. Of 28 that gave an oxide, another nitride or nothing, it wrongly grew the conductor in 11 (4 with that crowding), and nothing in 14. With O₂ or O₃ as the only co-reactant, all 12 processes of Co, Cu, Ni and W really gave oxides, but it gave the metal in 7. It was off by a mean 122 K (23% of the absolute temperature; +89 K with its sign) in 11 lowest reported temperatures of growth, most of all on the nitrides, against 79 K for guessing their median. In 11 temperatures of decomposition, many only bounds and none on Cu or Ni, it was off by 264 K (51%; +264 K), or 135 K (26%; +84 K) with graphite, against 66 K. Those figures count as 650 °C the 2 that didn't grow below that, and the 7 that didn't decompose (1 with graphite)."], "members": [{"member": "NiSi(010)", "note": "Any metal from the precursor by itself grows at this compound face's rates, though it would soon cover the face, so such growth may be false. The precursor's carbon has no sink in the model's main runs, so any that stays shuts the face, and limits the growth by assumption. A lack of deposition by the precursor alone, or a window's upper end, is therefore no sign that it's stable. In the other limit, if its carbon can also become graphite with no barrier, which may be too easy, the precursor alone first goes on depositing at 375 °C in rev-vdW-DF2. Only bare C atoms and chains become graphite, so any other fragments can jam the face, and delay that by over 100 K. Growth counts as self-limited at 600 to 650 °C in rev-vdW-DF2; 600 to 650 °C in optB88-vdW, but may not be saturated, since at up to 100 K less the deposit rises steeply with a longer dose. At 100 °C in rev-vdW-DF2; 125 °C in r²SCAN+rVV10, where no growth is given, Ni starts to deposit within 200 more cycles, though perhaps not as the pure film. A functional was run so long at one temperature at most, so growth may start late at others too. Near or below the simulated amounts of Ni*, DFT's layers rebuild the face or react, so their saturation is unsure, and a real face may go on reacting.", "rev-vdW-DF2": 0.0, "r²SCAN+rVV10": 0.0, "optB88-vdW": 0.0, "RPBE": 0.0}, {"member": "NiSi(111)", "note": "The precursor's carbon has no sink in the model's main runs, so any that stays shuts the face, and limits the growth by assumption. A lack of deposition by the precursor alone, or a window's upper end, is therefore no sign that it's stable. In the other limit, if its carbon can also become graphite with no barrier, which may be too easy, the precursor alone first goes on depositing at 525 °C in rev-vdW-DF2. Only bare C atoms and chains become graphite, so any other fragments can jam the face, and delay that by over 100 K.", "rev-vdW-DF2": 0.0, "r²SCAN+rVV10": 0.0, "optB88-vdW": 0.0, "RPBE": 0.0}, {"member": "NiSi₂(111)", "note": "Any metal from the precursor by itself grows at this compound face's rates, though it would soon cover the face, so such growth may be false. The precursor's carbon has no sink in the model's main runs, so any that stays shuts the face, and limits the growth by assumption. A lack of deposition by the precursor alone, or a window's upper end, is therefore no sign that it's stable. In the other limit, if its carbon can also become graphite with no barrier, which may be too easy, the precursor alone first goes on depositing at 625 °C in rev-vdW-DF2. Only bare C atoms and chains become graphite, so any other fragments can jam the face, and delay that by over 100 K. Near or below the simulated amounts of Ni*, DFT's layers rebuild the face or react, so their saturation is unsure, and a real face may go on reacting.", "rev-vdW-DF2": 0.0, "r²SCAN+rVV10": 0.0, "optB88-vdW": 0.0, "RPBE": 0.0}, {"member": "δ-Ni₂Si(100)", "note": "With shared crowding, 0 K. At 300 °C rev-vdW-DF2 favours solid C after NiCp2, by 1.28 eV an atom; and C after SiCl4, by 1.05 eV an atom. The model keeps such atoms on top, for another dose to remove, so a real film may be less pure, or that solid. The precursor's carbon has no sink in the model's main runs, so any that stays shuts the face, and limits the growth by assumption. A lack of deposition by the precursor alone, or a window's upper end, is therefore no sign that it's stable. In the other limit, if its carbon can also become graphite with no barrier, which may be too easy, the precursor alone first goes on depositing at 450 °C in rev-vdW-DF2. Only bare C atoms and chains become graphite, so any other fragments can jam the face, and delay that by over 100 K. In rev-vdW-DF2 at 300 to 400 °C a dose converts or removes nearly all of the main solid in the one layer within reach, so with a deeper reach it might go on.", "rev-vdW-DF2": 250.0, "r²SCAN+rVV10": 275.0, "optB88-vdW": 275.0, "RPBE": 0.0}], "agreement": {"margin": 25.0, "all methods but RPBE": {"on_each_member's_sign": {"agree": 1, "disagree": 0, "too_close_to_tell": 3}, "on_each_pair's_order": {"agree": 3, "disagree": 0, "too_close_to_tell": 3}}, "all methods": {"on_each_member's_sign": {"agree": 0, "disagree": 0, "too_close_to_tell": 4}, "on_each_pair's_order": {"agree": 0, "disagree": 0, "too_close_to_tell": 6}}, "r²SCAN+rVV10 against rev-vdW-DF2": {"on_each_member's_sign": {"agree": 1, "disagree": 0, "too_close_to_tell": 3}, "on_each_pair's_order": {"agree": 3, "disagree": 0, "too_close_to_tell": 3}, "mean_difference": 6.25, "mean_absolute_difference_as_percent_of_the_mean_size": 10.0, "mean_absolute_difference_in_changes_between_members_as_percent_of_their_mean_size": 10.0}, "optB88-vdW against rev-vdW-DF2": {"on_each_member's_sign": {"agree": 1, "disagree": 0, "too_close_to_tell": 3}, "on_each_pair's_order": {"agree": 3, "disagree": 0, "too_close_to_tell": 3}, "mean_difference": 6.25, "mean_absolute_difference_as_percent_of_the_mean_size": 10.0, "mean_absolute_difference_in_changes_between_members_as_percent_of_their_mean_size": 10.0}, "RPBE against rev-vdW-DF2": {"on_each_member's_sign": {"agree": 0, "disagree": 0, "too_close_to_tell": 4}, "on_each_pair's_order": {"agree": 0, "disagree": 0, "too_close_to_tell": 6}, "mean_difference": -62.5, "mean_absolute_difference_as_percent_of_the_mean_size": 100.0, "mean_absolute_difference_in_changes_between_members_as_percent_of_their_mean_size": 100.0}}}]}